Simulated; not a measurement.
{"reaction": "V(N(CH3)2)4 + N2H4 → V(N(CH3)2)3(NH2NH) + HN(CH3)2", "what": "Protolysis in the gas: the NH2NH of N2H4 takes the place of N(CH3)2 on V, and that leaves with its H.", "about": "One reaction of two uncharged molecules in the gas. The first is a precursor for atomic layer or chemical vapour deposition, a fragment of one or the product of its earlier exchanges, and the other a co-reactant, etchant, by-product or radical that it may meet. Such reactions run where doses overlap, and are only analogues of those on a surface. The reaction was listed by rule, so the same pair may react faster in another way, and its molecules may never have been made. Each is taken as a monomer, though some, such as BH3 and many of Al's, dimerise. Formulas show which atoms are joined, and no multiple bonds.", "method": {"program": "PySCF 2.15.1, in Gaussian basis sets with density fitting. Elements beyond Kr have scalar-relativistic core potentials, and lighter ones no relativity.", "search": "The learned potential OrbMol-v2 searched each molecule's shapes, conformers and spins. It sought the path from random guesses with the bonds half made, and by drawing the free molecules together, and followed each saddle down on both sides. Isomers of one complex are taken to interconvert freely.", "structures": "The lowest few forms of each molecule and the lowest path's saddles were relaxed in ωB97X-D3(BJ), in def2-TZVP with def2-SVP on C and H. So were that path's intermediates, and the reactants' complex and the deepest one where the potential binds them by over 34 kJ/mol, in one whole spin. That functional also gave the harmonic vibrations (by finite differences), the dipoles, the Mayer bond orders and the Hirshfeld charges, whose free atoms are spherical, spin-restricted Hartree–Fock ones.", "energies": "Single points on those structures in def2-TZVPD, with no counterpoise correction. ωB97M-V is the main method, and each molecule has the spin that is lowest in it. Open shells are unrestricted, and so is a singlet saddle, pair's complex or molecule with a partly filled d shell, where ωB97X-D3(BJ) finds that lower. Those states were tested for stability only in that functional, from which the others start. The d⁰ molecules of Cr, Ru and Os were tested too, unless a doubt says otherwise, but are taken as open shells only where all four functionals prefer that by 8 kJ/mol or more, since exact exchange favours it. Other singlet molecules are restricted and untested. r²SCAN has no exact exchange, and usually puts barriers too low. Spin–orbit coupling is left out, but for the levels of free O, OH and halogen atoms, which are from separate first-order PBE0 runs in our DFT code.", "thermal_terms": "Ideal gases at 1 bar, of rigid rotors with unscaled harmonic vibrations, each in one conformer. The entropy of modes under about 100 cm⁻¹ is damped by Grimme's formula. All the methods share these terms.", "rates": "Transition-state theory from the free reactants over each saddle, with Eckart's tunnelling. That is in series with their meeting, as hard spheres 5 Å across, and with the products' parting, by detailed balance with such a meeting (or for a single product, with its falling apart at kT/h). They're forward rates, in the limit of high pressure, with any complex in a steady state. An error of 10 kJ/mol changes one eightfold at 300 °C. The shared entropies' error can be tenfold too, and isn't in the spread."}, "known_errors": ["Against measurements on small molecules, ωB97M-V missed three of our five marks. Its reaction enthalpies are off by 7 kJ/mol on average (8%) in 27 cases with no transition metal, which passed, and by 20 (24%) in 14 with one, which missed. Its 16 rates of abstraction are off threefold on average, which passed. Its 12 other rates are off twentyfold, and their changes between like cases by 106%, which missed. The worst are its only two of transition metals: Ti(NMe2)4 with NH3 is ten million times too slow, for no known reason, and Fe(CO)4 with H2, which changes spin, 20,000 times too fast. Its 20 activation energies are off by 7 kJ/mol (42%), which missed. In that order CCSD(T), which lacks that Ti case, is off by 6%, 16%, elevenfold, eightfold and 21%. Four more cases have no calculated rate. Nearly all the rates are of silanes and germanes, and none is of Mo, W, Ru, Rh or Ir, nor of an exchange between centres, a silylation, an addition to an oxo or a transfer of O.", "In 47 random cases with a rate, most of them small, a separate search from other random starts gave one over ten times higher in 1 (2%), by 300,000 times, and over ten times lower in 2.", "DFT refines only the potential's lowest saddle for a stage, unless that fails. "], "molecules": {"V(N(CH3)2)4": {"spin": "doublet", "reacting_bonds": ["V–N 1.85 Å, order 0.95"], "charges_e": ["V +0.43"], "dipole_D": 0.0, "symmetry_number": 4}, "N2H4": {"spin": "singlet", "reacting_bonds": ["H–N 1.02 Å, order 0.99"], "dipole_D": 2.04, "symmetry_number": 2}, "V(N(CH3)2)3(NH2NH)": {"spin": "doublet", "reacting_bonds": ["V–N 1.90 Å, order 0.93; summed over that group's 2 donor atoms, 1.28"], "charges_e": ["V +0.40"], "dipole_D": 2.18, "symmetry_number": 1}, "HN(CH3)2": {"spin": "singlet", "reacting_bonds": ["H–N 1.01 Å, order 0.98"], "dipole_D": 1.07, "symmetry_number": 1}}, "reaction_enthalpy_at_298_K_kJ_mol": {"ωB97M-V": 0.9, "PW6B95-D3(BJ)": 1.4, "PBE0-D3(BJ)": 4.9, "r²SCAN-D4": 0.7, "range": "4.2 kJ/mol, of values near zero", "signs": "too near zero to tell"}, "of_which_zero_point_kJ_mol": 2.5, "reaction_entropy_at_298_K_J_mol_K": 12.0, "ωB97M-V_reaction_free_energy_at_1_bar_kJ_mol": {"100 °C": -4.0, "200 °C": -5.8, "300 °C": -7.7, "400 °C": -9.8}, "paths": [{"whole_spin": "doublet", "tries": 224, "path": "The lowest found. A lower one may exist.", "stages": [{"saddle_between": "the reactants' complex and the products' complex, by descents on the potential, whose saddle is like this one", "imaginary_mode_cm-1": "1092i", "enthalpy_over_the_free_reactants_at_298_K_kJ_mol": {"ωB97M-V": 57.9, "PW6B95-D3(BJ)": 60.3, "PBE0-D3(BJ)": 55.1, "r²SCAN-D4": 49.0, "range": "11.3 kJ/mol, 20% of their mean size", "signs": "agree"}, "of_which_zero_point_kJ_mol": -0.8, "entropy_at_298_K_J_mol_K": -179.6, "parting": ["V–N 2.12 Å, order 0.55", "H–N 1.36 Å, order 0.39"], "forming": ["V–N 2.20 Å, order 0.58; summed over that group's 2 donor atoms, 0.63", "H–N 1.21 Å, order 0.54"], "charge_on_the_first_reactants_atoms_e": 0.1, "spin_on_them": 0.98, "structure_Å": "V 0.00 0.00 0.00; C -1.24 1.41 -2.25; H -2.07 1.46 -1.53; H -0.95 2.45 -2.51; H -1.63 0.94 -3.18; N -0.13 0.66 -1.73; C 0.89 0.46 -2.74; H 1.74 -0.11 -2.34; H 1.28 1.44 -3.10; H 0.49 -0.08 -3.62; C -1.39 -2.19 1.38; H -1.90 -2.20 2.36; H -1.88 -2.96 0.75; H -0.35 -2.50 1.54; N -1.46 -0.87 0.77; C -2.83 -0.47 0.56; H -2.88 0.56 0.19; H -3.42 -0.52 1.50; H -3.34 -1.13 -0.17; C 1.71 0.62 2.52; H 2.13 1.45 3.11; H 0.76 0.31 2.98; H 2.42 -0.23 2.61; N 1.48 1.00 1.13; C 2.68 1.44 0.44; H 2.41 1.85 -0.54; H 3.40 0.62 0.28; H 3.21 2.24 1.01; C 2.25 -2.01 0.18; H 2.11 -2.99 0.69; H 2.65 -1.31 0.92; H 3.03 -2.16 -0.60; N 1.02 -1.52 -0.39; C 0.49 -2.48 -1.35; H 1.19 -2.64 -2.19; H -0.46 -2.11 -1.77; H 0.29 -3.46 -0.88; N -1.53 2.02 1.95; H -0.95 2.41 2.68; H -1.76 1.08 2.24; N -0.77 1.92 0.74; H -1.14 2.61 0.10; H 0.56 1.78 1.02"}], "lowest_complexes_found": [{"what": "the products' complex", "enthalpy_over_the_free_reactants_at_298_K_kJ_mol": {"ωB97M-V": -32.2, "PW6B95-D3(BJ)": -28.7, "PBE0-D3(BJ)": -29.0, "r²SCAN-D4": -32.1, "range": "3.5 kJ/mol, 11% of their mean size", "signs": "agree"}, "entropy_at_298_K_J_mol_K": -154.6, "parting": ["V–N 4.09 Å, order 0.00", "H–N 2.27 Å, order 0.03"], "forming": ["V–N 1.92 Å, order 0.88; summed over that group's 2 donor atoms, 1.29", "H–N 1.02 Å, order 0.95"], "charge_on_the_first_reactants_atoms_e": -0.08, "spin_on_them": 0.99}]}], "rates": {"°C": [100, 200, 300, 400], "log10_rate_constant_cm3_per_molecule_and_s": {"ωB97M-V": [-23.5, -21.6, -20.3, -19.4], "PW6B95-D3(BJ)": [-23.8, -21.9, -20.6, -19.6], "PBE0-D3(BJ)": [-23.1, -21.3, -20.1, -19.2], "r²SCAN-D4": [-22.2, -20.6, -19.5, -18.7], "range": [1.6, 1.3, 1.1, 0.9]}, "ωB97M-V_log10_chance_per_collision": [-14.1, -12.3, -11.1, -10.2], "ωB97M-V_limited_at_300_°C_by": "a saddle", "ωB97M-V_tunnelling_factor_at_the_highest_saddle": [2.3, 1.7, 1.4, 1.3]}, "doubts": ["Some of these results are doubtful; see the notes after them."], "notes_on_the_results": {"doubts": ["On the potential the doublet saddle's descent towards the products stops in a strained form, about 26 kJ/mol over them. The way between the two wasn't sought, so the barrier may be higher."]}, "run_times": ["search over shapes, conformers and spins, with the learned potential OrbMol-v2, 2 runs (33 to 37 atoms): 142 to 221 s each on 16 vCPUs (AMD EPYC, Intel Xeon).", "ωB97X-D3(BJ) relaxations and vibrations, and single points in four functionals, in PySCF, 2 runs (33 to 37 atoms): 9,527 to 10,333 s each on 16 vCPUs (AMD EPYC, Intel Xeon).", "search over shapes, conformers and spins, with the learned potential OrbMol-v2, 2 runs (6 to 10 atoms): 16 to 25 s each on 4 vCPUs (AMD EPYC).", "ωB97X-D3(BJ) relaxations and vibrations, and single points in four functionals, in PySCF, 2 runs (6 to 10 atoms): 35 to 95 s each on 4 vCPUs (AMD EPYC).", "search for a reaction's path, with the learned potential OrbMol-v2 (43 atoms): 4,844 s on 16 vCPUs (AMD EPYC).", "ωB97X-D3(BJ) saddle search and vibrations, and single points in four functionals, in PySCF (43 atoms): 13,476 s on 32 vCPUs (AMD EPYC).", "ωB97X-D3(BJ) relaxation of a complex, its vibrations, and single points in four functionals, in PySCF (43 atoms): 16,889 s on 32 vCPUs (Intel Xeon).", "search for a reaction's path, with the learned potential OrbMol-v2 (43 atoms): 2,369 s on 32 vCPUs (AMD EPYC)."]}